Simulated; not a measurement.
{"series": "Adsorption of GaMe3 on NHx-ended nitrides, beyond DFT", "what_changes": "the nitride", "about": "These values are gathered from the members' own records, and the series may have further members that aren't given here. A pair of members is compared in the methods that have both. The methods disagree on it if two put it in opposite orders, each by more than any stated margin, and it's otherwise too close to tell if one is within that margin. Signs are counted likewise. A percentage is null where the mean size is within the margin. Agreement between methods doesn't show that they're right.", "quantities": [{"quantity": "adsorption energy, in eV", "methods_and_checks": ["Plane-wave PAW DFT, with one adsorbate in a periodic slab's cell. A learned potential proposed the poses, r²SCAN+rVV10 relaxed the best, and the other functionals took its lowest structure, which they relaxed again on metals and left as it was elsewhere, so another form may be lower in them. Each value is for the lowest structure found in which the adsorbate stays whole, counted from the clean slab and the free adsorbate, and is negative for binding. A member that reacted in every start, or in effect in its lowest structure, is missing. Reactions weren't searched for and no barrier was calculated, so a member with no remark on a lower product may be only metastable too. Members can also differ in their cell, as each one's coverage shows, and unlike surfaces in their slab's thickness and in how fully they're ended. The methods beyond DFT are single points on r²SCAN+rVV10's structures. The RPA takes the whole slab and PBEsol's orbitals, and rSE adds renormalised single excitations. A CCSD(T)-corrected value is RPA+rSE's on the slab, or failing that r²SCAN+rVV10's, plus CCSD(T)'s difference from it on a capped cluster."], "members": [{"member": "β-Si₃N₄(0001) with 6.0 NH₂ and 6.0 NH per nm²", "note": "0.7 per nm²; Ga bonded to the surface's N at 2.14 Å; in r²SCAN+rVV10 its class is unchecked against measurements; in CCSD(T) its class is unchecked against measurements", "CCSD(T)-corrected": -1.01, "RPA+rSE": -1.03, "RPA": -0.89, "r²SCAN+rVV10": -1.07, "rev-vdW-DF2": -0.89, "RPBE-D3": -0.97, "HSE06-D3": -1.14, "ωB97M-V": -1.06}, {"member": "TiN(111), with a full layer of NH in the places of the next N", "note": "1.1 per nm²; no bond to the surface; in r²SCAN+rVV10 its class is unchecked against measurements; in RPA its class is unchecked against measurements", "RPA": -0.47, "r²SCAN+rVV10": -0.61, "rev-vdW-DF2": -0.5, "vdW-DF2": -0.51}], "agreement": {"margin": 0.05, "all methods": {"on_each_member's_sign": {"agree": 2, "disagree": 0}, "on_each_pair's_order": {"agree": 1, "disagree": 0}}, "r²SCAN+rVV10 against RPA": {"on_each_member's_sign": {"agree": 2, "disagree": 0}, "on_each_pair's_order": {"agree": 1, "disagree": 0}, "mean_difference": -0.16, "mean_absolute_difference_as_percent_of_the_mean_size": 23.5, "mean_absolute_difference_in_changes_between_members_as_percent_of_their_mean_size": 9.5}, "rev-vdW-DF2 against RPA": {"on_each_member's_sign": {"agree": 2, "disagree": 0}, "on_each_pair's_order": {"agree": 1, "disagree": 0}, "mean_difference": -0.015, "mean_absolute_difference_as_percent_of_the_mean_size": 2.2, "mean_absolute_difference_in_changes_between_members_as_percent_of_their_mean_size": 7.1}}}]}